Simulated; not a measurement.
{"formula": "La3ScAs5", "space_group": "P6_3/mcm", "property": "Bader charges", "method": {"name": "r²SCAN, with Bader's analysis of the density", "program": "our DFT code", "known_error": "In our tests on over 100 crystals, our DFT code's and VASP's mean charges of an element differed by 0.01 e in the median, and by about 0.3 e at most, in perchlorates, where our DFT code's match a calculation with all the electrons."}, "notes": ["Sites are numbered by element in the order of the structure's list, and are given only where an element's atoms differ by 0.05 e or more.", "A Bader charge is not an oxidation state: in a salt it's usually smaller, and in an alloy it also counts how the atoms share the space.", "Our own script averages the atoms' charges, and gives any maximum of the density on a bond between two like atoms of a non-metal or metalloid to those atoms.", "Electrons between the atoms, as in an electride, count as an atom's unless the density has a maximum there."], "structure": {"cell": {"a": 9.08, "c": 6.066}, "sites": [["La", "6g", 0.3807, 0, 0.25], ["Sc", "2b", 0, 0, 0], ["As", "4d", "1/3", "2/3", 0], ["As", "6g", 0.7492, 0, 0.25]], "relaxed_in": "r²SCAN", "starting_structure": "a guess, made by putting other elements into another crystal's structure, and relaxing or resizing it with learned potentials"}, "values": {"mean_charges_e": {"La": 1.61, "Sc": 1.57, "As": -1.28}, "charges_of_unlike_sites_e": {"As1": -1.06, "As2": -1.43}, "mean_basin_volumes_Å3": {"La": 21.6, "Sc": 10.7, "As": 28.2}}, "ground_state": {"method": "r²SCAN", "program": "our DFT code", "energy_above_hull_meV_per_atom": 97, "magnetic_order": "none"}, "run_times": {"this_property": ["Our DFT code, r²SCAN single point with Bader charges (18 atoms, 288 k-points): 12 s on 16 vCPUs (AMD EPYC)."]}}